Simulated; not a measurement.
{"formula": "NaRaBS3", "space_group": "C2/m", "property": "orbital make-up of the electronic states", "method": {"name": "r²SCAN, with Löwdin's projections of the states", "program": "our DFT code", "known_error": "In our tests on 61 crystals, our DFT code and VASP agreed within 0.05 eV on a centre and 1 point on a share nine times in ten, but another choice of orbitals often changes a share by 10 to 60% of itself, and typically moves a centre by 0.1 eV, or by 0.3 for an early metal's d and 0.7 for a metal's p."}, "notes": ["Our DFT code projects the states on free atoms' orbitals, made orthogonal by Löwdin's method, and our own script averages over energy, so counts and shares are approximate.", "A shell's centre is the mean energy of the middle 80% of its filled states, over all its element's atoms, and its marks are the means around their 10% and 90% points. Its count includes its share of the bonds, so a formally empty shell has one too.", "Energies are from the valence-band top, and states are counted down to −17 eV. A shell may have gaps between its marks, so its centre is a mean and needn't be a level. Weight in a distant band can pull a mark far out, and the centre too.", "The shares of the highest filled and the lowest empty state are means over any states that are degenerate with them. Those within 0.3 eV can differ, since a flatter band nearby can outweigh that state.", "The rest of the states lies in shells that aren't named, such as most elements' outer s, or in no orbital, as between the atoms. Most metals' empty p shells aren't projected on, so their neighbours' counts and shares take in part of that weight.", "The empty d shell of Ra is projected on for the shares, and not for the counts.", "The d shell of Ra is wide enough to take in part of the neighbours' states, so its weight in the filled states can be too high.", "The values leave out spin–orbit coupling.", "The remaining notes are on the crystal's structure and ground state.", "Nearly all the compounds of Ra from which the hull is built are copies of like elements' compounds, so a missing competing phase is likelier than usual.", "The gap in r²SCAN is typically 20 to 30% too narrow, by our tests."], "structure": {"cell": {"a": 11.763, "b": 6.817, "c": 7.344, "beta": 102.32}, "sites": [["Na", "2a", 0, 0, 0], ["Na", "2c", 0, 0, 0.5], ["Ra", "4i", 0.3367, 0, 0.2669], ["B", "4i", 0.3311, 0, 0.7476], ["S", "4i", 0.1929, 0, 0.8228], ["S", "8j", 0.1005, 0.2702, 0.2944]], "relaxed_in": "r²SCAN", "starting_structure": "a guess, made by putting other elements into another crystal's structure, with its cell estimated from like compounds, by learned potentials and a fit to DFT's volumes"}, "values": {"filled_shells": {"B 2p": {"electrons_per_atom": 2.3, "centre_eV": null, "lower_mark_eV": null, "upper_mark_eV": -2.9}, "S 3p": {"electrons_per_atom": 4.9, "centre_eV": -2.01, "lower_mark_eV": -4.9, "upper_mark_eV": -0.6}}, "shares_within_0.3_eV_of_the_valence_band_top_percent": {"S 3p": 94, "Ra 6d": 4, "the rest": 2}, "shares_within_0.3_eV_of_the_conduction_band_bottom_percent": {"B 2p": 44, "Ra 6d": 22, "S 3p": 20, "the rest": 14}, "shares_of_the_highest_filled_state_percent": {"S 3p": 98, "Ra 6d": 1, "the rest": 1}, "shares_of_the_lowest_empty_state_percent": {"B 2p": 47, "Ra 6d": 25, "S 3p": 18, "the rest": 10}}, "ground_state": {"method": "r²SCAN", "program": "our DFT code", "energy_above_hull_meV_per_atom": 0, "magnetic_order": "none"}, "notes_on_the_results": {"notes": ["Part of B 2p lies far down, among the s bands, which pull its lower mark down to −12.3 eV, and can pull its centre too, which comes out at −6.32 eV, so neither is given as a value."]}, "run_times": {"this_property": ["Our DFT code, r²SCAN single point with density of states, 2 runs (12 atoms, 100 k-points, 800-point k-mesh for the density of states): 23 to 32 s each on 16 vCPUs.", "Of these, the runs added for the analysis of the shells (methods run: r²SCAN) used 8.5 vCPU-minutes.", "Of these, the runs added for the analysis of the band edges (methods run: r²SCAN) used 6.1 vCPU-minutes.", "A calculation may also rest on runs that weren't added for it."]}}